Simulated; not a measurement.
{"material": "Pm-3m Ti₃AlN(110) on C2/m AlWO₄(20-1)", "family": "metals on semiconductors and insulators", "design": {"substrate": "AlWO4", "film": "Ti3AlN", "fit": 1}, "method": "One abrupt interface between two stoichiometric slabs in vacuum, at 0 K, with the film strained to the substrate. Indices are on the axes of each space group's standard setting. Each crystal was relaxed beforehand in r²SCAN+rVV10 in VASP. The learned potential PET-MAD ranked its faces and endings, and with D3 chose the arrangement, and but for magnetic metals and some other magnets set the film's thinning and inner displacements and each slab's far face, which DFT holds as they are. r²SCAN+rVV10 in our DFT code (PAW, 480 eV, dipole correction) relaxed up to 6 Å on each side of the interface, and the same atoms of each slab alone, for up to three pairs of endings. The values are those of the pair with the highest work of separation less the cost of its two cuts, which is the potential's less what the bare slabs gain in DFT. Band edges are those of the unstrained bulk crystals in HSE06, plus any spin–orbit shift from r²SCAN in VASP, lined up by the atoms' potentials in each slab's middle, and followed to the interface along any field there.", "check_against_measurements": {"summary": "The barriers were compared with published measurements on 249 pairs, whatever face was measured and with a pair's two barriers related by its measured gap, and were 0.45 eV off for electrons and 0.53 for holes (root mean square), with the largest misses on wide gaps. Their differences between two substrates under one metal beat predicting none, though for electrons only narrowly without the gaps of over 5 eV, but those between two metals on one substrate didn't: they were 0.44 eV off against 0.38, though 70% of those measured at 0.2 eV or more had the right sign. The works were compared with those of 62 pairs, mostly from liquid drops on ceramics or glass and then raised by 28% (the median by which the solid metals' calculated surface energies exceed their liquids' measured surface tensions), and were 0.76 J/m² too high on average, most of all on nitrides, SiC and diamond, and their differences were worse than predicting none (1.04 against 0.54 J/m²). The dipole is unchecked. Where two metals' barriers were calculated to differ by 0.65 eV or more, the measured difference was typically a third of that, so a ranking of metals is the calculation's, and may not hold in real contacts. The 25 electron barriers that were calculated at 0.6 eV or less, with 1.5 eV or more for holes, were 0.5 eV too low on average. About a fifth of the library was added after this comparison: most of its magnets, ordered alloys and semimetals, every crystal of over 24 atoms, and those with Pr, Nd or a noble gas. Eleven electron barriers with those metals, seven of them Cr's, were then 0.77 eV off, or 0.43 without Cr on BN, which was 2.2 eV too low. Three more were stopped unfinished.", "properties": {"electron barrier": {"bar": "missed, with an error in a change of substrate of 0.63 eV, against a bar of 0.40 and 1.31 for predicting no change", "least_change_taken_as_resolved": "0.65 eV"}, "hole barrier": {"bar": "missed, with an error in a change of substrate of 0.80 eV, against a bar of 0.40 and 1.71 for predicting no change", "least_change_taken_as_resolved": "0.8 eV"}}, "failed": {"a barrier's change between two metals on one substrate": "an error of 0.44 eV, against a bar of 0.40 and 0.38 for predicting no change", "work of separation": "an error in a change of 1.04 J/m², against a bar of 0.45 and 0.54 for predicting no change"}}, "known_limit": "Against measurements of liquid metals on crystals with a gap, this method's works of separation did worse than predicting no change. They are those of ideal, clean faces, and can be many times the measured ones, above all on diamond, SiC and nitrides.", "warnings": ["Nothing tests how far the two crystals would react in time, or whether this interface could be grown. Other faces, endings or oxygen contents can give very different values."], "caution": "Some of these results are doubtful; see the notes after them.", "substrate": {"formula": "AlWO4", "space_group": "C2/m", "lattice_lengths_A": [9.084, 5.71, 4.547], "face": "(20-1)", "cells_in_the_ending": 1, "outer_planes_before_relaxing": "O₂, Al₂W₂O₄ at 1.5 Å, O₂ at 2.9 Å", "on_the_relaxed_bare_face": "each element's outermost atom lies at a depth of 0.0 Å for O, 1.4 Å for W and 1.5 Å for Al", "hse06_gap_eV": 2.33, "r2scan_rvv10_gap_without_spin_orbit_coupling_eV": 1.41, "spin_orbit_coupling_included": true, "bare_ionisation_energy_eV": 7.59, "bare_electron_affinity_eV": 5.26}, "film": {"formula": "Ti3AlN", "space_group": "Pm-3m", "lattice_lengths_A": [4.11, 4.11, 4.11], "face": "(110)", "cells_in_the_ending": 1, "outer_planes_before_relaxing": "Ti₂, TiAlN at 1.5 Å, Ti₂ at 2.9 Å", "on_the_relaxed_bare_face": "each element's outermost atom lies at a depth of 0.0 Å for Ti, 1.3 Å for Al and 1.4 Å for N", "note": "The lattice lengths are the unstrained crystal's, and the bare levels the strained film's.", "bare_work_function_eV": 3.47}, "fit": "3 cells of Ti₃AlN(110) on 2 of AlWO₄(20-1), with [1-10] along [010], in 71.9 Å² and 228 atoms; the film is strained by +2.2% and −1.8% in the plane and −0.1% along its normal", "values": {"electron_barrier_eV": 0.33, "hole_barrier_eV": 2.0, "work_of_separation_J_per_m2": 3.25, "shortest_distance_across_A": 2.11, "interface_dipole_eV": -2.12}, "standard_errors": {"electron_barrier_eV": 0.2, "hole_barrier_eV": 0.2, "interface_dipole_eV": 0.2}, "definitions": {"electron_barrier_eV": "The substrate's conduction edge less the Fermi level.", "hole_barrier_eV": "The Fermi level less the substrate's valence edge.", "work_of_separation_J_per_m2": "The energy to part the interface into two relaxed slabs, with the film still strained.", "shortest_distance_across_A": "The shortest distance between an atom of the substrate and one of the film.", "interface_dipole_eV": "How far joining raises the film's levels against the substrate's, from where a common vacuum level puts them.", "standard_errors": "Rough allowances for tied endings, a field in a slab, charge in r²SCAN's bands or a semimetal's gap on the k-mesh. They aren't statistical, and leave out the method's own error."}, "search": ["the learned potential PET-MAD, with D3's dispersion, relaxed 30 placings of 3 pairs of endings, and has a work of separation of 3.45 J/m² for this one", "AlWO₄ ends, before relaxing and in one cell of its face, in O₂, Al₂W₂O₄ at 1.5 Å, O₂ at 2.9 Å", "Ti₃AlN ends, before relaxing and in one cell of its face, in Ti₂, TiAlN at 1.5 Å, Ti₂ at 2.9 Å"], "other_endings": ["in the same DFT with Ti₃AlN ending in Ti, TiAlN at 1.5 Å, Ti₂ at 2.9 Å (the cut goes through a plane of Ti₂, and leaves it partly filled, with Ti), which ranks 0.85 J/m² behind: electron barrier 0.32 eV, hole barrier 2.01 eV, dipole −2.68 eV and work of separation 2.28 J/m², with a bare work function of 2.90 eV for Ti₃AlN and Al–O nearest across (its joined cell's furthest atom, of Ti, moved 0.43 Å; less sure, for charge in r²SCAN's own bands and states deep in a bare slab's gap)"], "bonding": "shortest distance across 2.11 Å (Ti–O, the film's atom first); contacts within 1.17 times their covalent radii and 0.7 Å of both atoms' shortest: Ti–O 25.0 per nm² at 2.11–2.31 Å, Ti–Al 5.6 per nm² at 2.77–2.86 Å, Ti–W 2.8 per nm² at 2.82 Å", "structure": {"cell_A": [[5.71, 0.0, 0.0], [0.0, 12.6, 0.0], [0.0, 0.0, 48.0]], "symbols": "O O Al O O W W O O Al O O O O Al O O W W O O Al O O O O Al O O W W O O Al O O O O Al O O W W O O Al O O O O Al O O W W O O Al O O O O Al O O W W O O Al O O O O Al O O W W O O Al O O O O Al O O W W O O Al O O O O Al O O W W O O Al O O O O Al O O W W O O Al O O O O Al O O W W O O Al O O O O Al O O W W O O Al O O O O Al O O W W O O Al O O O O Al O O W W O O Al O O Ti Al N Ti Ti Ti Al N Ti Ti Ti Al N Ti Ti Ti Al N Ti Ti Ti Al N Ti Ti Ti Al N Ti Ti Ti Al N Ti Ti Ti Al N Ti Ti Ti Al N Ti Ti Ti Al N Ti Ti Ti Al N Ti Ti Ti Al N Ti Ti", "substrate_atoms": 168, "positions_from_the_learned_potential_A": [[2.86, 6.33, 7.15], [5.71, 6.24, 7.4], [5.71, 3.15, 8.73], [4.25, 4.3, 8.52], [1.46, 4.3, 8.52], [4.19, 6.26, 8.54], [1.53, 6.26, 8.54], [4.3, 1.93, 8.53], [1.41, 1.94, 8.53], [2.85, 3.08, 8.89], [5.71, 6.3, 9.9], [2.85, 6.25, 10.02], [5.71, 3.16, 10.5], [2.86, 3.11, 10.67], [2.85, 0.03, 11.82], [1.39, 1.23, 11.92], [4.32, 1.22, 11.92], [1.3, 3.13, 11.99], [4.41, 3.13, 11.99], [4.31, 5.04, 11.92], [1.4, 5.04, 11.92], [2.85, 6.24, 12.03], [2.85, 3.15, 13.27], [5.71, 3.11, 13.45], [2.85, 0.01, 13.76], [2.85, 6.27, 13.94], [2.85, 3.17, 15.14], [1.41, 4.39, 15.24], [4.3, 4.39, 15.24], [1.3, 6.29, 15.24], [4.41, 6.29, 15.24], [1.45, 1.89, 15.25], [4.26, 1.89, 15.25], [5.71, 3.11, 15.35], [2.85, 6.3, 16.54], [5.71, 6.27, 16.73], [2.85, 3.16, 17.03], [5.71, 3.13, 17.22], [5.71, 0.02, 18.41], [4.26, 1.24, 18.51], [1.45, 1.24, 18.51], [4.16, 3.14, 18.52], [1.55, 3.14, 18.52], [1.45, 5.04, 18.52], [4.26, 5.04, 18.52], [5.71, 6.26, 18.62], [5.71, 3.15, 19.82], [2.85, 3.12, 20.0], [5.71, 0.01, 20.31], [5.71, 6.28, 20.49], [5.71, 3.17, 21.69], [4.26, 4.39, 21.79], [1.45, 4.39, 21.79], [4.16, 6.29, 21.79], [1.55, 6.29, 21.79], [4.3, 1.89, 21.8], [1.41, 1.89, 21.8], [2.85, 3.11, 21.9], [2.85, 0.01, 23.09], [2.85, 6.27, 23.28], [5.71, 3.17, 23.58], [2.85, 3.13, 23.77], [2.86, 0.04, 24.96], [1.39, 1.25, 25.09], [4.32, 1.25, 25.09], [1.3, 3.15, 25.04], [4.42, 3.15, 25.04], [4.32, 5.05, 25.09], [1.4, 5.05, 25.09], [2.86, 6.26, 25.18], [2.86, 3.16, 26.39], [5.71, 3.15, 26.58], [2.86, 0.05, 26.86], [2.86, 6.21, 27.08], [2.86, 3.21, 28.13], [1.44, 4.3, 28.7], [4.27, 4.3, 28.7], [1.25, 6.26, 28.36], [4.46, 6.26, 28.36], [1.47, 2.03, 28.68], [4.24, 2.03, 28.68], [0.0, 3.12, 28.34], [0.0, 12.48, 29.74], [0.0, 6.38, 30.0], [0.0, 0.03, 7.15], [2.85, 12.54, 7.4], [2.85, 9.45, 8.73], [1.39, 10.6, 8.52], [4.32, 10.61, 8.52], [1.33, 12.56, 8.54], [4.38, 12.56, 8.54], [1.45, 8.23, 8.53], [4.26, 8.24, 8.53], [5.71, 9.38, 8.89], [2.85, 12.6, 9.9], [5.71, 12.55, 10.02], [2.85, 9.46, 10.5], [0.0, 9.41, 10.67], [5.71, 6.33, 11.82], [4.24, 7.53, 11.92], [1.47, 7.52, 11.92], [4.15, 9.43, 11.99], [1.56, 9.43, 11.99], [1.46, 11.34, 11.92], [4.25, 11.34, 11.92], [5.71, 12.54, 12.03], [5.71, 9.45, 13.27], [2.85, 9.41, 13.45], [5.71, 6.31, 13.76], [5.71, 12.57, 13.94], [5.71, 9.47, 15.14], [4.26, 10.69, 15.24], [1.45, 10.69, 15.24], [4.16, 12.59, 15.24], [1.55, 12.59, 15.24], [4.3, 8.19, 15.25], [1.41, 8.19, 15.25], [2.85, 9.41, 15.35], [5.71, 12.6, 16.54], [2.85, 12.57, 16.73], [5.71, 9.46, 17.03], [2.85, 9.43, 17.22], [2.85, 6.32, 18.41], [1.41, 7.54, 18.51], [4.3, 7.54, 18.51], [1.3, 9.44, 18.52], [4.41, 9.44, 18.52], [4.3, 11.34, 18.52], [1.41, 11.34, 18.52], [2.85, 12.56, 18.62], [2.85, 9.45, 19.82], [5.71, 9.42, 20.0], [2.85, 6.31, 20.31], [2.85, 12.58, 20.49], [2.85, 9.47, 21.69], [1.41, 10.69, 21.79], [4.3, 10.69, 21.79], [1.3, 12.59, 21.79], [4.41, 12.59, 21.79], [1.45, 8.19, 21.8], [4.26, 8.19, 21.8], [5.71, 9.41, 21.9], [5.71, 6.31, 23.09], [5.71, 12.57, 23.28], [2.85, 9.47, 23.58], [5.71, 9.43, 23.77], [0.0, 6.35, 24.94], [4.24, 7.55, 25.1], [1.47, 7.55, 25.09], [4.15, 9.45, 25.07], [1.56, 9.45, 25.07], [1.46, 11.35, 25.11], [4.25, 11.35, 25.11], [0.0, 12.56, 25.18], [0.0, 9.45, 26.41], [2.85, 9.42, 26.61], [5.71, 6.32, 26.84], [0.0, 0.03, 27.08], [0.0, 9.49, 28.17], [4.28, 10.64, 28.58], [1.43, 10.64, 28.59], [4.11, 0.06, 28.37], [1.6, 0.06, 28.37], [4.32, 8.27, 28.61], [1.39, 8.26, 28.61], [2.85, 9.43, 28.45], [2.86, 6.3, 29.84], [2.86, 0.2, 30.04], [0.0, 9.47, 40.85], [2.86, 9.47, 40.6], [0.01, 11.57, 40.72], [4.24, 11.57, 39.41], [1.48, 11.56, 39.41], [2.87, 9.47, 37.79], [0.01, 9.47, 37.9], [2.86, 11.57, 37.9], [1.45, 11.57, 36.43], [4.29, 11.57, 36.44], [0.01, 9.47, 35.01], [2.87, 9.47, 35.04], [0.01, 11.59, 35.0], [4.32, 11.66, 33.55], [1.41, 11.65, 33.56], [2.86, 9.46, 32.32], [0.0, 9.48, 32.16], [2.86, 11.47, 32.15], [1.44, 11.31, 30.65], [4.27, 11.3, 30.65], [0.0, 1.07, 40.85], [2.86, 1.07, 40.6], [0.01, 3.17, 40.72], [4.24, 3.17, 39.41], [1.48, 3.16, 39.41], [2.87, 1.07, 37.79], [0.01, 1.07, 37.9], [2.86, 3.17, 37.9], [1.45, 3.17, 36.43], [4.29, 3.17, 36.44], [0.01, 1.1, 35.04], [2.87, 1.09, 34.94], [0.01, 3.18, 34.96], [4.29, 3.2, 33.48], [1.44, 3.19, 33.49], [2.86, 1.0, 31.98], [0.0, 1.09, 32.05], [2.86, 3.16, 32.01], [1.4, 3.15, 30.61], [4.31, 3.15, 30.61], [0.0, 5.27, 40.85], [2.86, 5.27, 40.6], [0.01, 7.37, 40.72], [4.24, 7.37, 39.41], [1.48, 7.36, 39.41], [2.87, 5.27, 37.79], [0.01, 5.27, 37.9], [2.86, 7.37, 37.9], [1.45, 7.37, 36.43], [4.29, 7.37, 36.44], [0.01, 5.25, 35.06], [2.87, 5.25, 34.94], [0.01, 7.36, 35.0], [4.32, 7.26, 33.55], [1.41, 7.26, 33.55], [2.86, 5.32, 31.91], [0.01, 5.28, 31.93], [2.86, 7.44, 32.14], [1.46, 7.67, 30.68], [4.25, 7.68, 30.67]], "relaxed_positions_A": [[2.86, 6.33, 7.15], [5.71, 6.24, 7.4], [5.71, 3.15, 8.73], [4.25, 4.3, 8.52], [1.46, 4.3, 8.52], [4.19, 6.26, 8.54], [1.53, 6.26, 8.54], [4.3, 1.93, 8.53], [1.41, 1.94, 8.53], [2.85, 3.08, 8.89], [5.71, 6.3, 9.9], [2.85, 6.25, 10.02], [5.71, 3.16, 10.5], [2.86, 3.11, 10.67], [2.85, 0.03, 11.82], [1.39, 1.23, 11.92], [4.32, 1.22, 11.92], [1.3, 3.13, 11.99], [4.41, 3.13, 11.99], [4.31, 5.04, 11.92], [1.4, 5.04, 11.92], [2.85, 6.24, 12.03], [2.85, 3.15, 13.27], [5.71, 3.11, 13.45], [2.85, 0.01, 13.76], [2.85, 6.27, 13.94], [2.85, 3.17, 15.14], [1.41, 4.39, 15.24], [4.3, 4.39, 15.24], [1.3, 6.29, 15.24], [4.41, 6.29, 15.24], [1.45, 1.89, 15.25], [4.26, 1.89, 15.25], [5.71, 3.11, 15.35], [2.85, 6.3, 16.54], [5.71, 6.27, 16.73], [2.85, 3.16, 17.03], [5.71, 3.13, 17.22], [5.71, 0.02, 18.41], [4.26, 1.24, 18.51], [1.45, 1.24, 18.51], [4.16, 3.14, 18.52], [1.55, 3.14, 18.52], [1.45, 5.04, 18.52], [4.26, 5.04, 18.52], [5.71, 6.26, 18.62], [5.71, 3.15, 19.82], [2.85, 3.12, 20.0], [5.71, 0.01, 20.31], [5.71, 6.28, 20.49], [5.71, 3.17, 21.69], [4.26, 4.39, 21.79], [1.45, 4.39, 21.79], [4.16, 6.29, 21.79], [1.55, 6.29, 21.79], [4.3, 1.89, 21.8], [1.41, 1.89, 21.8], [2.85, 3.11, 21.9], [2.85, 0.01, 23.09], [2.85, 6.27, 23.28], [5.71, 3.17, 23.58], [2.85, 3.13, 23.77], [2.85, 0.03, 24.95], [1.4, 1.24, 25.09], [4.31, 1.24, 25.09], [1.29, 3.15, 25.05], [4.42, 3.15, 25.05], [4.31, 5.05, 25.1], [1.4, 5.05, 25.1], [2.85, 6.26, 25.2], [2.85, 3.15, 26.41], [5.71, 3.12, 26.59], [2.86, 0.04, 26.85], [2.85, 6.23, 27.11], [2.85, 3.2, 28.16], [1.42, 4.29, 28.7], [4.29, 4.29, 28.7], [1.23, 6.25, 28.39], [4.48, 6.25, 28.39], [1.47, 2.0, 28.7], [4.24, 2.0, 28.71], [0.0, 3.11, 28.32], [0.0, 12.43, 29.74], [-0.0, 6.43, 30.05], [0.0, 0.03, 7.15], [2.85, 12.54, 7.4], [2.85, 9.45, 8.73], [1.39, 10.6, 8.52], [4.32, 10.61, 8.52], [1.33, 12.56, 8.54], [4.38, 12.56, 8.54], [1.45, 8.23, 8.53], [4.26, 8.24, 8.53], [5.71, 9.38, 8.89], [2.85, 12.6, 9.9], [5.71, 12.55, 10.02], [2.85, 9.46, 10.5], [0.0, 9.41, 10.67], [5.71, 6.33, 11.82], [4.24, 7.53, 11.92], [1.47, 7.52, 11.92], [4.15, 9.43, 11.99], [1.56, 9.43, 11.99], [1.46, 11.34, 11.92], [4.25, 11.34, 11.92], [5.71, 12.54, 12.03], [5.71, 9.45, 13.27], [2.85, 9.41, 13.45], [5.71, 6.31, 13.76], [5.71, 12.57, 13.94], [5.71, 9.47, 15.14], [4.26, 10.69, 15.24], [1.45, 10.69, 15.24], [4.16, 12.59, 15.24], [1.55, 12.59, 15.24], [4.3, 8.19, 15.25], [1.41, 8.19, 15.25], [2.85, 9.41, 15.35], [5.71, 12.6, 16.54], [2.85, 12.57, 16.73], [5.71, 9.46, 17.03], [2.85, 9.43, 17.22], [2.85, 6.32, 18.41], [1.41, 7.54, 18.51], [4.3, 7.54, 18.51], [1.3, 9.44, 18.52], [4.41, 9.44, 18.52], [4.3, 11.34, 18.52], [1.41, 11.34, 18.52], [2.85, 12.56, 18.62], [2.85, 9.45, 19.82], [5.71, 9.42, 20.0], [2.85, 6.31, 20.31], [2.85, 12.58, 20.49], [2.85, 9.47, 21.69], [1.41, 10.69, 21.79], [4.3, 10.69, 21.79], [1.3, 12.59, 21.79], [4.41, 12.59, 21.79], [1.45, 8.19, 21.8], [4.26, 8.19, 21.8], [5.71, 9.41, 21.9], [5.71, 6.31, 23.09], [5.71, 12.57, 23.28], [2.85, 9.47, 23.58], [5.71, 9.43, 23.77], [-0.0, 6.34, 24.96], [4.26, 7.54, 25.1], [1.45, 7.54, 25.1], [4.14, 9.45, 25.08], [1.57, 9.45, 25.08], [1.45, 11.35, 25.11], [4.26, 11.35, 25.11], [0.0, 12.56, 25.18], [0.0, 9.47, 26.44], [2.85, 9.43, 26.63], [5.71, 6.33, 26.87], [0.0, 0.02, 27.08], [0.0, 9.51, 28.22], [4.25, 10.64, 28.66], [1.46, 10.64, 28.65], [4.1, 0.06, 28.36], [1.61, 0.05, 28.36], [4.33, 8.27, 28.65], [1.38, 8.27, 28.65], [2.86, 9.41, 28.43], [2.86, 6.37, 29.85], [2.86, -0.0, 30.03], [-0.0, 9.48, 40.96], [2.85, 9.48, 40.71], [-0.0, 11.59, 40.83], [4.24, 11.58, 39.52], [1.47, 11.58, 39.52], [2.86, 9.48, 37.9], [0.0, 9.49, 38.01], [2.86, 11.59, 38.01], [1.44, 11.58, 36.54], [4.28, 11.58, 36.55], [0.0, 9.48, 35.1], [2.86, 9.48, 35.15], [0.0, 11.6, 35.11], [4.29, 11.71, 33.66], [1.42, 11.71, 33.65], [2.85, 9.47, 32.5], [0.0, 9.48, 32.33], [2.86, 11.47, 32.2], [1.41, 11.21, 30.78], [4.3, 11.21, 30.78], [-0.0, 1.08, 40.96], [2.85, 1.08, 40.71], [-0.0, 3.19, 40.83], [4.24, 3.18, 39.52], [1.47, 3.18, 39.52], [2.86, 1.08, 37.9], [0.0, 1.09, 38.01], [2.86, 3.19, 38.01], [1.44, 3.18, 36.54], [4.28, 3.18, 36.55], [0.0, 1.12, 35.16], [2.86, 1.11, 35.04], [0.0, 3.19, 35.07], [4.29, 3.23, 33.6], [1.42, 3.23, 33.6], [2.85, 1.0, 32.01], [0.0, 1.14, 32.13], [2.86, 3.19, 32.16], [1.48, 3.14, 30.66], [4.23, 3.14, 30.66], [-0.0, 5.28, 40.96], [2.85, 5.28, 40.71], [-0.0, 7.39, 40.83], [4.24, 7.38, 39.52], [1.47, 7.38, 39.52], [2.86, 5.28, 37.9], [0.0, 5.29, 38.01], [2.86, 7.39, 38.01], [1.44, 7.38, 36.54], [4.28, 7.38, 36.55], [0.0, 5.27, 35.2], [2.86, 5.27, 35.05], [0.0, 7.37, 35.1], [4.29, 7.22, 33.64], [1.42, 7.22, 33.63], [2.85, 5.35, 31.92], [0.0, 5.27, 32.01], [2.86, 7.47, 32.18], [1.46, 7.77, 30.76], [4.25, 7.77, 30.76]], "largest_force_eV_per_A": 0.049}, "notes_on_the_results": {"warnings": ["Alone, the slab of AlWO₄ has states deep in its gap, as a face that isn't fully reconstructed does. Its bare levels, the dipole and the work may therefore be far from a real surface's, and so may the line-up where the crystals hardly bond.", "The Fermi level has reached r²SCAN's own conduction band, whose carriers hold it back, so the barriers are less sure. The edges are read just behind the relaxed atoms."]}, "run_times": ["structure search with the learned potential PET-MAD and D3 (228 atoms): 712 s on 16 vCPUs (AMD EPYC).", "r²SCAN+rVV10 potentials and edges of a bulk crystal in our DFT code (12 atoms): 7 s on 16 vCPUs (Intel Xeon).", "HSE06 band edges of a bulk crystal in our DFT code (12 atoms): 13 s on 16 vCPUs (AMD EPYC).", "r²SCAN+rVV10 relaxation of a slab in our DFT code, 5 runs (60 to 228 atoms): 76 to 2,357 s each on 16 vCPUs (Intel Xeon).", "r²SCAN+rVV10 single point of a slab in our DFT code, 2 runs (228 atoms): 306 to 322 s each on 60 vCPUs (AMD EPYC, Intel Xeon).", "r²SCAN+rVV10 single point of a slab in our DFT code, 3 runs (60 to 168 atoms): 50 to 371 s each on 16 vCPUs (Intel Xeon)."]}